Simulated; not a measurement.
{"film": "amorphous Ga–Zn oxide (Ga:Zn = 1:1)", "defect": "one added O", "series": "Added O atoms in amorphous Ga–Zn oxide (Ga:Zn = 1:1), from site to site", "method": "Plane-wave PAW DFT in our DFT code, at the one k-point (¼, ¼, ¼) and at the film's own fixed lattice. r²SCAN found the structures, with the middle of a smooth cutoff at 330 eV in the searches and then at 540 eV. HSE06, DD-PBE0 and HISS are single points at those structures, at 510 eV. DD-PBE0 has 1/ε∞ = 0.306 of exact exchange, by the film's calculated ε∞, and HISS is a double range-separated hybrid. An even number of electrons was relaxed without spin, and then tested for a lower magnetic state in r²SCAN, but in the hybrids only at a peroxide's saddles with a narrow gap. \"HSE06, relaxed\" is no single point, but has each structure converged again in HSE06. At each charge DFT relaxed starting structures about the site. Where a first round of those gave a form of the wanted sort, with an even number of electrons, a learned potential proposed more. The lowest form of that sort was taken, which needn't be the lowest in the cell. Where hops were searched, it then settled, step by step, into any lower minimum that it reaches with its charge kept, either over less than 0.2 eV or, if that minimum is no hop away, by a way no higher than its lowest hop. The film wasn't annealed about it. At −2 the added O is an oxide ion like the rest, and is taken to be the one that is left over when all O are matched to the perfect film's sites by the least movement. At 0 two O are bonded, as a peroxide. The first starts lay within about 3.5 Å of the chosen O, and were followed wherever they relaxed to. The charge −1, which has one hole within 4.2 Å of the added O, was searched from their forms. A single hole counts as trapped if two atoms have at least 0.45 of its spin in r²SCAN, by Hirshfeld's moments. r²SCAN tends to spread a hole, and to distort the film too little about it. It may find none where a hybrid would, and the hybrids' single points may bind one too weakly. That, or a missed form, would make the correlation energy U too low. So a hole was also relaxed in HSE06 directly, with the metals pushed back from one O near the defect, and the spin set there. It began from r²SCAN's lowest minimum, or from the form with no hole, and r²SCAN's starts may include its result. In \"HSE06, relaxed\", levels and comparisons between sites take the lower of the two forms, unless that hole went over 4.2 Å away. Where it's over 0.1 eV the lower, those comparisons leave out the other methods' values that involve this charge, as a film's means always do. They leave out those values in every method where HSE06's hole didn't stay at the defect, and r²SCAN's lies over 0.2 eV above one that spread or went elsewhere. A hop moves the defect by over 1.5 Å, or changes which anions are bonded to each other. It keeps its charge all the way, and in r²SCAN has a barrier back of at least 0.15 eV. Ways on which the charge leaves for a band weren't aimed at, and don't count. An oxide ion often moves by pushing on the next, so any O within 3 Å of it may make that move. But where the spare's own place moves no more than 1.5 Å, it's called a rearrangement, and isn't ranked among the ion's hops. A peroxide's paths were searched without spin, so a lower one on which its two holes part would be missed. A hop's barrier is r²SCAN's highest saddle over the start, with no zero-point energy or correction for images. Where it has several, those within 0.1 eV of that one were tested too, and some lower ones, as where its prefactor is large. So was every saddle at which a peroxide's bond is over 1.6 Å long, or shared with a third O, as the hybrids raise those. Its rate adds the waiting time over any of them that lengthens the wait by a quarter or more in some method. An untested one may still be the slowest. A rate is along that one way, and counts no time in any minimum but the start. A hop's end may fall further. A single hop may be undone, so these aren't the activation energies of diffusion. Climbing-image nudged elastic bands (NEBs) ran towards the likeliest neighbouring minima. A saddle was sought at each hump, and any that converged was relaxed down both sides, until saddles, or NEBs with no hump, joined the two ends, or a few rounds had run. The lowest hops found are given, with each sort of end in turn. Rates are from harmonic transition-state theory with quantum modes and no thermal expansion, times Skodje and Truhlar's tunnelling factor for a parabolic barrier. A prefactor is one saddle's rate divided by exp(−barrier/kT), so it includes the zero-point energy, which the barrier leaves out. Every method's rate has r²SCAN's prefactor, in which any other mode within 15 cm⁻¹ of zero counts as 15. The modes are the whole cell's, at the lower cutoff. Structures and charges are r²SCAN's. A way that was still unjoined after a few rounds of NEBs was dropped, unless those put it under every joined hop, in which case more were run. In, Ga and Zn count as bonded to O, F or N within 2.65, 2.35 and 2.5 Å, and to Cl within 0.35 more. Two anions are bonded within 2.1 Å, or 2.3 with Cl. A metal's count of O leaves out an added O₂. Its bond to O is broken or made if it passes that length by 0.15 Å on both sides.", "film's_making": "The film is modelled by 8 cubic, periodic and stoichiometric cells of 162 atoms, with no surface and no hydrogen of their own. A learned potential cooled each from a melt, at 10 K/ps from 1,900 to 700 K, at no pressure. r²SCAN relaxed the cells to zero pressure, though a cube keeps a shear stress of about 1 GPa, and aged them: it put a vacancy (neutral, and +2) or a proton at each O, or a hydride beside each metal atom, relaxed, undid that and relaxed again, and kept any form that was over 0.04 eV lower with no O–O or metal–metal bond. A wider search can still find lower ones. A sputtered or ALD film isn't made so, and its structure may differ.", "known_errors": "At 14 sites of seven such defects in two compositions, r²SCAN's search was repeated with about twice the starts and paths. Two, of F and Cl in an O's place, found lower starts and hadn't ended. Of the others' 14 lowest barriers, eight stayed within 0.05 eV, and six fell, by 3 to 23%, so a lower hop is often missed. Converged again in cells four times as large, in r²SCAN at the lower cutoff, 13 barriers moved by 0.06 eV (root mean square; 4% of their mean), and one of them by about 20%. Another, which moves 26 atoms, didn't converge there. At the same structures, 94 r²SCAN barriers, none of them O₂'s, differed in VASP by 0.05 eV (root mean square; 4% of their mean), and the oxide ion's by 9%. Against the RPA at the same structures, 131 barriers of F, Cl, N₂ and the oxide ion differed by 8% in r²SCAN, 4% in HSE06, 5% in DD-PBE0 and 14% in HISS (root mean squares, over their mean of 1.3 eV). But 31 of a peroxide were on average 5% under the RPA's in r²SCAN, and 28% over it in HSE06, 33% in DD-PBE0 and 55% in HISS. These defects' prefactors weren't tested, and nor was the harmonic approximation.", "lab_check": "We know of no measured barrier or rate that is surely this defect's, so these values are unchecked.", "cell": {"atoms": "Ga36 Zn36 O90", "side_Å": 12.7, "film's_density_g/cm³": 5.17}, "site": "cell 5, site 79, an O that was chosen at random, apart from its cell's others", "charges": [{"charge": "−2", "start": {"it_is": "an oxide ion", "its_anions": [{"atom": "O", "its_metals_(and_how_many_O_each_has)": "Zn at 1.97 Å (5 O), Ga at 1.99 Å (5 O), Ga at 2.01 Å (5 O), Zn at 2.18 Å (5 O)", "Bader_charge_e": -1.32}]}, "other_charges'_lowest_forms,_with_electrons_at_the_conduction_edge": {"0": {"away_Å": 5.8, "over_this_start,_with_that_move_but_no_barrier_eV": {"r²SCAN": 2.18, "HSE06": 2.61, "DD-PBE0": 3.67, "HISS": 3.35, "HSE06, relaxed": 2.63}}, "−1": {"away_Å": 7.9, "over_this_start,_with_that_move_but_no_barrier_eV": {"r²SCAN": 1.12, "HSE06": 1.58, "DD-PBE0": 2.14, "HISS": 2.08, "HSE06, relaxed": 1.54}}}, "search": "22 relaxations at neighbouring places, 15 NEBs and 17 saddles, some of which may be the same", "hops": [{"hop": "the spare oxide ion moves on", "the_spare's_place_moves,_whichever_O_takes_it,_by_Å": 3.87, "saddles_on_the_way": 2, "film's_change": {"furthest_move": "O by 2.30 Å", "move_over_0.5_Å": "7 O and 1 Zn", "bonds_broken": "1 Ga–O and 4 Zn–O", "bonds_made": "3 Ga–O and 5 Zn–O"}, "saddle": {"its_unstable_mode_moves_most": "O", "moving_O's_metals": "Ga at 1.84 Å (5 O), Zn at 1.90 Å (4 O), Ga at 1.94 Å (5 O)", "atoms_within_3.5_Å_of_the_moving_O_xyz": "O 0.00 0.00 0.00; Ga 1.37 1.18 0.33; Zn -1.00 -1.11 -1.16; Ga -1.00 0.13 1.65; O 0.66 1.03 2.17; Zn 1.89 -1.45 -0.88; O 2.02 0.48 -1.56; O -2.54 0.61 0.76; O -1.29 -1.71 1.84; O 0.27 -2.58 -1.13; O -0.52 -0.52 -2.98; O 1.21 2.95 -0.16; Ga 0.95 0.54 -3.04", "imaginary_wavenumber_cm⁻¹": 82}, "end": {"it_is": "an oxide ion", "its_anions": [{"atom": "O", "its_metals_(and_how_many_O_each_has)": "Ga at 1.84 Å (5 O), Ga at 2.00 Å (5 O), Zn at 2.02 Å (5 O), Zn at 2.06 Å (5 O)", "Bader_charge_e": -1.31}]}, "end_over_the_start_eV": {"r²SCAN": 0.77, "HSE06": 0.79, "DD-PBE0": 0.77, "HISS": 0.76, "HSE06, relaxed": 0.78}, "barrier_eV": {"r²SCAN": 0.94, "HSE06": 0.95, "DD-PBE0": 0.91, "HISS": 0.84, "HSE06, relaxed": 0.94}, "barrier's_range_across_methods": {"eV": 0.11, "percent_of_their_mean": 12}, "zero-point_change_eV": 0.05, "rates": {"100 °C": {"prefactor_THz": 3.6, "log10_of_the_rate_per_second": {"r²SCAN": -0.1, "HSE06": -0.2, "DD-PBE0": 0.2, "HISS": 1.3, "HSE06, relaxed": -0.2}, "range_in_decades": 1.5}, "250 °C": {"prefactor_THz": 5.0, "log10_of_the_rate_per_second": {"r²SCAN": 3.7, "HSE06": 3.6, "DD-PBE0": 3.9, "HISS": 4.6, "HSE06, relaxed": 3.6}, "range_in_decades": 1.1}, "400 °C": {"prefactor_THz": 5.8, "log10_of_the_rate_per_second": {"r²SCAN": 5.7, "HSE06": 5.7, "DD-PBE0": 5.9, "HISS": 6.5, "HSE06, relaxed": 5.7}, "range_in_decades": 0.8}}}, {"hop": "the spare oxide ion moves on", "the_spare's_place_moves,_whichever_O_takes_it,_by_Å": 4.36, "saddles_on_the_way": 2, "film's_change": {"furthest_move": "O by 1.97 Å", "move_over_0.5_Å": "9 O and 2 Zn", "bonds_broken": "3 Ga–O and 6 Zn–O", "bonds_made": "5 Zn–O"}, "saddle": {"its_unstable_mode_moves_most": "O", "moving_O's_metals": "Ga at 1.84 Å (4 O), Zn at 1.97 Å (4 O)", "atoms_within_3.5_Å_of_the_moving_O_xyz": "O 0.00 0.00 0.00; Ga 0.25 1.71 -0.62; Zn -0.41 -0.25 1.91; Zn 2.40 -0.54 -0.56; Ga -0.21 -1.20 -2.40; O 2.08 1.90 -0.24; O -1.86 -1.32 -1.69; O 0.33 1.55 2.40; O 1.51 -0.51 -2.40; Ga -2.87 -0.12 -0.79; O -0.20 1.91 -2.41; Zn 2.11 1.51 1.72; O 2.07 -2.44 -0.15; O -0.72 3.12 0.14; O 1.09 -1.47 2.70; O -3.18 0.79 0.80", "imaginary_wavenumber_cm⁻¹": 88}, "end": {"it_is": "an oxide ion", "its_anions": [{"atom": "O", "its_metals_(and_how_many_O_each_has)": "Ga at 1.87 Å (4 O), Zn at 2.00 Å (4 O), Zn at 2.01 Å (4 O), Zn at 2.19 Å (5 O)", "Bader_charge_e": -1.26}]}, "end_over_the_start_eV": {"r²SCAN": 0.8, "HSE06": 0.71, "DD-PBE0": 0.68, "HISS": 0.49, "HSE06, relaxed": 0.7}, "barrier_eV": {"r²SCAN": 1.01, "HSE06": 0.98, "DD-PBE0": 0.99, "HISS": 0.9, "HSE06, relaxed": 0.98}, "barrier's_range_across_methods": {"eV": 0.11, "percent_of_their_mean": 11}, "zero-point_change_eV": -0.03, "rates": {"100 °C": {"prefactor_THz": 530.0, "log10_of_the_rate_per_second": {"r²SCAN": 1.1, "HSE06": 1.5, "DD-PBE0": 1.3, "HISS": 2.6, "HSE06, relaxed": 1.5}, "range_in_decades": 1.5}, "250 °C": {"prefactor_THz": 580.0, "log10_of_the_rate_per_second": {"r²SCAN": 5.0, "HSE06": 5.4, "DD-PBE0": 5.2, "HISS": 6.1, "HSE06, relaxed": 5.3}, "range_in_decades": 1.1}, "400 °C": {"prefactor_THz": 600.0, "log10_of_the_rate_per_second": {"r²SCAN": 7.2, "HSE06": 7.5, "DD-PBE0": 7.3, "HISS": 8.1, "HSE06, relaxed": 7.5}, "range_in_decades": 0.8}}}], "barriers_of_the_other_hops_that_were_found,_in_r²SCAN_at_the_lower_cutoff_eV": [1.09, 1.13, 1.22, 1.33, 1.38, 1.47]}, {"charge": "0", "start": {"it_is": "a peroxide ion", "bonds": ["O–O at 1.504 Å"], "its_anions": [{"atom": "O", "its_metals_(and_how_many_O_each_has)": "Zn at 1.96 Å (3 O), Zn at 1.98 Å (4 O)", "Bader_charge_e": -0.71}, {"atom": "O", "its_metals_(and_how_many_O_each_has)": "Ga at 1.91 Å (5 O), Zn at 2.17 Å (5 O)", "Bader_charge_e": -0.71}]}, "other_charges'_lowest_forms,_with_electrons_at_the_conduction_edge": {"−1": {"away_Å": 4.4, "over_this_start,_with_that_move_but_no_barrier_eV": {"r²SCAN": -1.06, "HSE06": -1.04, "DD-PBE0": -1.53, "HISS": -1.26, "HSE06, relaxed": -1.09}}, "−2": {"away_Å": 5.8, "over_this_start,_with_that_move_but_no_barrier_eV": {"r²SCAN": -2.18, "HSE06": -2.61, "DD-PBE0": -3.67, "HISS": -3.35, "HSE06, relaxed": -2.63}}}, "search": "36 relaxations at neighbouring places, 18 NEBs and 20 saddles, some of which may be the same", "hops": [{"hop": "the O–O bond passes to another pair of O", "saddles_on_the_way": 1, "film's_change": {"furthest_move": "O by 1.02 Å", "move_over_0.5_Å": "2 O", "bonds_made": "1 Zn–O"}, "saddle": {"its_unstable_mode_moves_most": "O", "bonds": ["O–O at 2.029 Å", "O–O at 1.788 Å"], "its_anions": [{"atom": "O", "its_metals_(and_how_many_O_each_has)": "Zn at 1.91 Å (3 O), Zn at 1.96 Å (4 O), Ga at 1.96 Å (6 O)", "Bader_charge_e": -1.1}, {"atom": "O", "its_metals_(and_how_many_O_each_has)": "Ga at 1.86 Å (4 O), Ga at 1.89 Å (4 O), Zn at 2.40 Å (5 O)", "Bader_charge_e": -0.98}, {"atom": "O", "its_metals_(and_how_many_O_each_has)": "Ga at 2.01 Å (6 O), Zn at 2.01 Å (5 O)", "Bader_charge_e": -0.66}], "moving_O's_metals": "Ga at 2.01 Å (6 O), Zn at 2.01 Å (5 O)", "atoms_within_3.5_Å_of_the_moving_O_xyz": "O 0.00 0.00 0.00; O -0.22 -1.28 -1.22; Ga -1.69 0.95 0.53; Zn 1.03 -1.53 0.80; O 0.03 1.65 1.18; Ga 0.63 -0.40 -2.62; O -2.01 1.37 -1.29; O -2.76 -0.77 0.28; Ga -2.05 -1.75 -1.11; Zn 0.15 0.65 2.86; O 2.68 -1.26 -0.08; O 1.50 -0.80 2.73; O 0.34 1.35 -2.92; O -1.77 0.34 2.69; Zn 1.72 2.55 1.25; Zn 3.32 0.57 -0.25; O 0.23 -3.25 1.07", "imaginary_wavenumber_cm⁻¹": 262}, "end": {"it_is": "a peroxide ion", "bonds": ["O–O at 1.509 Å"], "its_anions": [{"atom": "O", "its_metals_(and_how_many_O_each_has)": "Ga at 1.89 Å (4 O), Ga at 1.93 Å (4 O)", "Bader_charge_e": -0.79}, {"atom": "O", "its_metals_(and_how_many_O_each_has)": "Zn at 2.00 Å (4 O), Ga at 2.07 Å (6 O)", "Bader_charge_e": -0.65}]}, "end_over_the_start_eV": {"r²SCAN": 0.7, "HSE06": 0.73, "DD-PBE0": 0.72, "HISS": 0.73, "HSE06, relaxed": 0.72}, "barrier_eV": {"r²SCAN": 0.86, "HSE06": 1.19, "DD-PBE0": 1.28, "HISS": 1.44, "HSE06, relaxed": 1.21}, "barrier's_range_across_methods": {"eV": 0.58, "percent_of_their_mean": 49}, "zero-point_change_eV": -0.03, "rates": {"100 °C": {"prefactor_THz": 9.2, "log10_of_the_rate_per_second": {"r²SCAN": 1.4, "HSE06": -3.1, "DD-PBE0": -4.3, "HISS": -6.5, "HSE06, relaxed": -3.4}, "range_in_decades": 7.9}, "250 °C": {"prefactor_THz": 8.3, "log10_of_the_rate_per_second": {"r²SCAN": 4.7, "HSE06": 1.5, "DD-PBE0": 0.6, "HISS": -1.0, "HSE06, relaxed": 1.2}, "range_in_decades": 5.6}, "400 °C": {"prefactor_THz": 8.0, "log10_of_the_rate_per_second": {"r²SCAN": 6.5, "HSE06": 4.0, "DD-PBE0": 3.4, "HISS": 2.1, "HSE06, relaxed": 3.8}, "range_in_decades": 4.4}}}], "barriers_of_the_other_hops_that_were_found,_in_r²SCAN_at_the_lower_cutoff_eV": [1.38, 1.83, 1.99], "notes": ["In r²SCAN, HSE06, DD-PBE0, HISS and relaxed HSE06, another charge's lowest form lies under the top of every hop that was found, so it may sooner change its charge in a film that has free electrons. Doing so in place may take more."]}], "note_on_the_runs": "A run of rough relaxations has up to four, with the time of all and the steps of the longest.", "run_times": ["rough r²SCAN relaxations of a search, in our DFT code, 15 runs (163 atoms): 319 to 2,549 s each on 4 vCPUs (AMD EPYC, Intel Xeon).", "rough r²SCAN bands, with their saddles and descents, in our DFT code, 33 runs (163 atoms): 286 to 5,330 s each on 4 vCPUs (AMD EPYC, Intel Xeon).", "r²SCAN saddle search and single point, in our DFT code, 3 runs (163 atoms): 194 to 506 s each on 8 vCPUs (AMD EPYC, Intel Xeon).", "single points in HSE06, DD-PBE0, HISS, with the search for lower states, in our DFT code, 6 runs (163 atoms): 36 to 42 s each on one H100.", "HSE06 saddle search and single point, in our DFT code, 3 runs (163 atoms): 22 to 25 s each on one H100.", "r²SCAN relaxation and single point, in our DFT code, 3 runs (163 atoms): 175 to 548 s each on 8 vCPUs (AMD EPYC, Intel Xeon).", "HSE06 relaxation and single point, in our DFT code, 3 runs (163 atoms): 20 to 29 s each on one H100.", "the whole cell's rough r²SCAN force constants, by finite differences, in our DFT code, 7 runs (163 atoms): 143 to 192 s each on one H100.", "single points in r²SCAN, HSE06, DD-PBE0, HISS, with the search for lower states, in our DFT code, 4 runs (163 atoms): 40 to 61 s each on one H100."]}